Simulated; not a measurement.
{"formula": "NpCm2N4", "space_group": "Pbam", "property": "orbital make-up of the electronic states", "method": {"name": "r²SCAN, with Löwdin's projections of the states", "program": "our DFT code", "known_error": "In our tests on 61 crystals, our DFT code and VASP agreed within 0.05 eV on a centre and 1 point on a share nine times in ten, but another choice of orbitals often changes a share by 10 to 60% of itself, and typically moves a centre by 0.1 eV, or by 0.3 for an early metal's d and 0.7 for a metal's p."}, "notes": ["Our DFT code projects the states on free atoms' orbitals, made orthogonal by Löwdin's method, and our own script averages over energy, so counts and shares are approximate.", "A shell's centre is the mean energy of the middle 80% of its filled states, over all its element's atoms, and its marks are the means around their 10% and 90% points. Its count includes its share of the bonds, so a formally empty shell has one too.", "What a shell has below the lowest energy that is counted, as in the 2s bands of N, O and F, is left out, so its count can be short.", "Energies are from the valence-band top, and states are counted down to −12 eV. A shell may have gaps between its marks, so its centre is a mean and needn't be a level. Weight in a distant band can pull a mark far out, and the centre too.", "In reality the 5f states of Np and Cm are much changed by spin–orbit coupling and by correlation, which are left out, so their figures are only a rough guide.", "The shares of the highest filled and the lowest empty state are means over any states that are degenerate with them. Those within 0.3 eV can differ, since a flatter band nearby can outweigh that state.", "The rest of the states lies in shells that aren't named, such as most elements' outer s, or in no orbital, as between the atoms. Most metals' empty p shells aren't projected on, so their neighbours' counts and shares take in part of that weight.", "The d shells of Np and Cm are wide enough to take in part of the neighbours' states, so their weight in the filled states can be too high.", "The remaining notes are on the crystal's structure and ground state.", "Nearly all the compounds of Cm from which the hull is built are copies of like elements' compounds, so a missing competing phase is likelier than usual.", "A partly filled 5f shell has several states in r²SCAN, and a calculation can end in one that is up to 0.1 eV per atom above the lowest, with another gap and another ranking of the magnetic orders.", "The ground state's moments on neptunium are the spins alone, without the orbital moments that spin–orbit coupling brings. The real moments on neptunium, and their order, may be quite different, or they may vanish.", "r²SCAN puts the filled 5f levels of neptunium too high and the empty ones too low, so the real gap may be much wider than r²SCAN's.", "The ground state's two gaps alone don't show whether spin–orbit coupling has inverted the bands.", "With spin–orbit coupling a gap in r²SCAN is usually too narrow, unless the bands are inverted, so it needn't be nearer the real one than the gap without.", "r²SCAN can choose the wrong magnetic order, or give one to a crystal that really has none."], "caution": "The crystal's structure or ground state is in some doubt; see the notes after the results.", "structure": {"cell": {"a": 5.895, "b": 9.884, "c": 3.552}, "sites": [["Np", "2a", 0, 0, 0], ["Cm", "4h", 0.0634, 0.3229, 0.5], ["N", "4g", 0.1377, 0.8098, 0], ["N", "4h", 0.2277, 0.0448, 0.5]], "relaxed_in": "r²SCAN", "starting_structure": "a guess, made by putting other elements into another crystal's structure, with its cell estimated from like compounds, by learned potentials and a fit to DFT's volumes"}, "values": {"filled_shells": {"Np 6d": {"electrons_per_atom": 1.8, "centre_eV": -3.59, "lower_mark_eV": -4.9, "upper_mark_eV": -2.0}, "Np 5f": {"electrons_per_atom": 3.7, "centre_eV": -1.66, "lower_mark_eV": -3.4, "upper_mark_eV": -0.6}, "Cm 6d": {"electrons_per_atom": 1.5, "centre_eV": -3.06, "lower_mark_eV": -6.4, "upper_mark_eV": -1.4}, "Cm 5f": {"electrons_per_atom": 7.1, "centre_eV": -2.49, "lower_mark_eV": -3.3, "upper_mark_eV": -1.7}, "N 2p": {"electrons_per_atom": 3.8, "centre_eV": -2.83, "lower_mark_eV": -4.4, "upper_mark_eV": -1.3}}, "shares_within_0.3_eV_of_the_valence_band_top_percent": {"N 2p": 54, "Cm 5f": 19, "Np 5f": 15, "Cm 6d": 9, "the rest": 2}, "shares_within_0.3_eV_of_the_conduction_band_bottom_percent": {"Np 5f": 76, "Cm 6d": 14, "N 2p": 6, "Cm 5f": 1, "Np 6d": 1, "the rest": 2}, "shares_of_the_highest_filled_state_percent": {"N 2p": 69, "Cm 5f": 22, "Cm 6d": 7, "Np 6d": 1, "the rest": 1}, "shares_of_the_lowest_empty_state_percent": {"Np 5f": 76, "Cm 6d": 18, "N 2p": 3, "Cm 5f": 1, "the rest": 3}, "other_spins_edge_below_the_valence_band_top_eV": 0.79, "other_spins_edge_above_the_conduction_band_bottom_eV": 0.84, "top_and_bottom_have_opposite_spins": false}, "ground_state": {"method": "r²SCAN", "program": "our DFT code", "energy_above_hull_meV_per_atom": 0, "magnetic_order": "ferromagnetic"}, "notes_on_the_results": {"notes": ["The remaining notes are on the crystal's structure and ground state.", "The gap depends on the magnetic order: on the k-points of the final runs in r²SCAN, an order with opposed spins at +4.5 meV per Np or Cm atom has a gap about 0.5 eV wider than the given order's."]}, "run_times": {"this_property": ["Our DFT code, r²SCAN single point with density of states (14 atoms, 120 k-points, 960-point k-mesh for the density of states, spin-polarised): 81 s on 16 vCPUs (Intel Xeon)."]}}